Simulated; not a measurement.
{"formula": "AlCmO3", "space_group": "R-3c", "property": "effective masses", "method": {"name": "r²SCAN without spin–orbit coupling or phonons, as the bare bands' conductivity masses, averaged over each edge's carriers at 300 K", "program": "The DFT code and BoltzTraP2 26.3.1", "known_error": "We have no test on magnets or on bands as narrow as its electrons', whose masses depend strongly on the functional, and whose real carriers often hop as small polarons."}, "notes": ["A carrier's mass is the harmonic mean over directions.", "The distance to the next band is the least at one k-point, among the states within 0.1 eV of the edge.", "The moments are held in their order, which a real crystal may have lost at 300 K. Another order, even of nearly the same energy, can halve or double a heavy mass.", "In reality an actinide's 5f bands are much changed by spin–orbit coupling and by correlation, which are left out, so the figures for any edge that is made of them are only a rough guide.", "Coordinates of k are in the reciprocal axes of the conventional cell.", "The remaining notes are on the crystal's structure and ground state.", "Nearly all the compounds of Cm from which the hull is built are copies of like elements' compounds, so a missing competing phase is likelier than usual.", "The gap in r²SCAN is typically 20 to 30% too narrow, by our tests.", "With spin–orbit coupling a gap in r²SCAN is usually too narrow, so it needn't be nearer the real one than the gap without.", "r²SCAN can choose the wrong magnetic order, or give one to a crystal that really has none."], "caution": "Some of these results are doubtful; see the notes after them.", "values": {"electron_mass_mₑ": 14, "electron_masses_by_direction_mₑ": {"in the ab plane": 18, "along c": 10}, "electron_density_of_states_mass_mₑ": 28, "effective_density_of_conduction_states_at_300_K_per_cm3": 3.7e+21, "conduction_bottom_at": "near k = (0.42, 0, 0.87)", "distance_to_the_next_conduction_band_of_its_spin_eV": 0.0, "hole_mass_mₑ": 2.1, "hole_masses_by_direction_mₑ": {"in the ab plane": 2.0, "along c": 2.3}, "hole_density_of_states_mass_mₑ": 9.4, "effective_density_of_valence_states_at_300_K_per_cm3": 7.2e+20, "valence_top_at": "zone-boundary point k = (0, 0, 1.5)", "distance_to_the_next_valence_band_of_its_spin_eV": 0.01}, "structure": {"cell": {"a": 5.333, "c": 12.881}, "sites": [["Al", "6b", 0, 0, 0], ["Cm", "6a", 0, 0, 0.25], ["O", "18e", 0.4444, 0, 0.25]], "relaxed_in": "r²SCAN", "starting_structure": "a guess, made by putting other elements into another crystal's structure, with its cell estimated from like compounds, by learned potentials and a fit to DFT's volumes"}, "ground_state": {"method": "r²SCAN", "program": "dft", "energy_above_hull_meV_per_atom": 0, "magnetic_order": "antiferromagnetic"}, "notes_on_the_results": {"notes": ["HSE06 puts the conduction bottom at Γ, so the electrons' masses may differ from these.", "HSE06 puts the valence top at zone-boundary point k = (0.5, 0, 0.5), so the holes' masses may differ from these."]}, "run_times": {"this_property": ["r²SCAN single point with band energies, 5 runs (10 atoms, 7×7×7 k-mesh, spin-polarised): from 15 s (bands at 65 k-points) to 37 s (bands at 320 k-points) on 16 vCPUs, summing to 1.9 min.", "r²SCAN single point with band energies, 2 runs (10 atoms, 7×7×7 k-mesh, spin-polarised): 54 s (bands at 1 k-point) and 67 s (bands at 26 k-points) on 4 vCPUs (Intel Xeon).", "BoltzTraP2, band interpolation and Boltzmann transport (10 atoms, 20 bands, 590 irreducible k-points): 55 s on 4 vCPUs (AMD EPYC).", "Together these used 42 vCPU-minutes."]}}